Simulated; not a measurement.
{"formula": "YAlTiO5", "space_group": "Pbam", "property": "lattice thermal conductivity", "of": {"temperature_K": 600}, "method": {"name": "the phonons' Boltzmann equation with three-phonon, four-phonon and isotope scattering, and wave-like tunnelling between branches, on forces from r²SCAN", "program": "The DFT code, phono3py 4.13 and FourPhonon 1.3, with our own scripts for the force constants", "known_error": "In our test of r²SCAN near 300 K on 44 crystals that are bonded in three dimensions, it lay typically 13% above single crystals' measured values and 50% above polycrystals', and one in ten was off by a factor of 2."}, "notes": ["The crystal is taken as perfectly ordered, and any mixing of its elements on one kind of site, as in a solid solution, would usually lower the conductivity, and greatly if their masses differ widely.", "The conductivity is a mean over directions, for the perfect lattice as it is at 0 K, whether or not that survives to this temperature.", "The force constants were fitted to the forces in 46 randomly displaced supercells, with Born charges found by perturbation theory with r²SCAN.", "The strongest bonds set the cubic forces' share, which says little of a loosely held atom.", "The carriers' medians are weighted by the heat that each mode carries, and that of the free path needn't be the product of the other two. These medians follow whichever modes still carry the heat, so more scattering can raise them.", "Branches are counted from the lowest at each wavevector.", "The phonons' mesh has 175 wavevectors, and a listed mode's share of the heat is that of all its equivalent wavevectors together. The modes nearest Γ also stand for the longer waves that the mesh misses, so their shares, and those of the lowest frequencies, depend on the mesh.", "Tunnelling between branches is in the conductivity, and is left out of the shares of the heat and of the medians.", "An element's sites are numbered in the order in which the structure lists them.", "Wavevectors q are in the reciprocal axes of the conventional cell.", "The remaining notes are on the crystal's structure and ground state.", "In a wide-gap oxide of Ti, V, Nb, Ta, Mo or W, the gap in r²SCAN is typically 0 to 15% below the measured edge of absorption, by our tests."], "values": {"conductivity_W_per_m_K": 4.0, "conductivity_by_axis_W_per_m_K": {"a": 3.0, "b": 4.5, "c": 4.3}, "isotopically_pure_conductivity_W_per_m_K": 4.0, "conductivity_in_100_nm_grains_W_per_m_K": 3.4, "conductivity_by_axis_within_one_100_nm_grain_W_per_m_K": {"a": 2.6, "b": 3.9, "c": 3.7}, "frequency_below_which_heat_is_carried_in_100_nm_grains_cm-1": {"50%": 95, "90%": 428}, "percent_of_heat_by_the_lowest_three_branches_in_100_nm_grains": 58, "lattice_thermal_diffusivity_mm2_per_s": 1.1, "isochoric_heat_capacity_MJ_per_m3_K": 3.45, "heat_carriers": {"median_free_path_nm": 13, "median_speed_km_per_s": 3.9, "median_lifetime_ps": 3.1, "percent_of_heat_capacity_that_carries_half_the_heat": 0.54}, "frequency_below_which_heat_is_carried_cm-1": {"50%": 91, "90%": 378}, "percent_of_heat_by_frequency_cm-1": {"0 to 100": 62, "100 to 200": 17, "200 to 300": 8, "300 to 400": 4, "400 to 500": 4, "500 to 600": 2, "over 600": 3}, "percent_of_heat_by_branch": {"1": 22, "2": 22, "3": 21, "4": 4, "5": 1, "6": 1, "7 to 96": 29}, "modes_that_carry_the_most_heat": [{"branch": 3, "at": "q = (0, 1/5, 0)", "equivalent_wavevectors": 2, "frequency_cm-1": 70, "speed_km_per_s": 8.6, "lifetime_ps": 7.4, "percent_of_heat": 4.2}, {"branch": 3, "at": "q = (0, 0, 1/7)", "equivalent_wavevectors": 2, "frequency_cm-1": 72, "speed_km_per_s": 8.2, "lifetime_ps": 7.0, "percent_of_heat": 4.0}, {"branch": 3, "at": "q = (0, 1/5, 1/7)", "equivalent_wavevectors": 4, "frequency_cm-1": 96, "speed_km_per_s": 7.7, "lifetime_ps": 4.3, "percent_of_heat": 3.6}, {"branch": 1, "at": "q = (1/5, 0, 1/7)", "equivalent_wavevectors": 4, "frequency_cm-1": 49, "speed_km_per_s": 3.8, "lifetime_ps": 13, "percent_of_heat": 2.7}, {"branch": 1, "at": "q = (0, 0, 1/7)", "equivalent_wavevectors": 2, "frequency_cm-1": 38, "speed_km_per_s": 4.4, "lifetime_ps": 17, "percent_of_heat": 2.7}, {"branch": 3, "at": "q = (1/5, 1/5, 0)", "equivalent_wavevectors": 4, "frequency_cm-1": 95, "speed_km_per_s": 7.3, "lifetime_ps": 3.5, "percent_of_heat": 2.7}, {"branch": 2, "at": "q = (0, 1/5, 0)", "equivalent_wavevectors": 2, "frequency_cm-1": 36, "speed_km_per_s": 4.5, "lifetime_ps": 18, "percent_of_heat": 2.7}, {"branch": 3, "at": "q = (1/5, 0, 0)", "equivalent_wavevectors": 2, "frequency_cm-1": 63, "speed_km_per_s": 6.7, "lifetime_ps": 5.6, "percent_of_heat": 2.3}], "heat_capacity_weighted_anharmonic_linewidth_percent_of_frequency": 3.6, "cubic_forces_at_classical_thermal_displacements_percent_of_harmonic": 18, "four_phonon_percent_of_heat_carrying_phonons_scattering": 8, "tunnelling_percent_of_conductivity": 26}, "structure": {"cell": {"a": 7.351, "b": 8.407, "c": 5.659}, "sites": [["Y", "4g", 0.1411, 0.3296, 0], ["Al", "4e", 0, 0, 0.243], ["Ti", "4h", 0.1236, 0.6464, 0.5], ["O", "4f", 0, 0.5, 0.2775], ["O", "4g", 0.1599, 0.0583, 0], ["O", "4h", 0.1496, 0.0723, 0.5], ["O", "8i", 0.1084, 0.7945, 0.2511]], "relaxed_in": "r²SCAN", "starting_structure": "a guess, made by putting other elements into another crystal's structure, and relaxing or resizing it with learned potentials"}, "ground_state": {"method": "r²SCAN", "program": "dft", "energy_above_hull_meV_per_atom": 0, "magnetic_order": "none"}, "notes_on_the_results": {"notes": ["The conductivity would be 7% higher without four-phonon scattering, and unchanged in the relaxation-time approximation.", "Our own correction for the longest sound waves, which phono3py's mesh samples poorly, gives 13% of the conductivity.", "The grains' walls are taken to scatter every phonon. The conductivity in grains includes 1.0 W/(m K) of tunnelling, which was calculated again with the walls' scattering added to the modes' widths. The values by axis within one grain include tunnelling.", "Tunnelling isn't calculated again for the mean values without four-phonon scattering and with one isotope of each element, but is held at 1.0 W/(m K).", "By the fitted force constants, the lowest optical mode at Γ is 118 cm⁻¹, moving the atoms mostly along a, with 42% of its kinetic energy on Y, 39% on O (14% on O1 and 12% on O4) and 13% on Al; and the lowest mode of the waves that double the cell, at q = (0, 1/2, 0), is 79 cm⁻¹, moving the atoms mostly along a, with 45% of its kinetic energy on Y, 31% on O (10% on O4), 13% on Ti and 11% on Al. A mode can be low because its atoms are heavy, so these shares needn't show which atom is held most loosely.", "A separate calculation of its harmonic spectrum, by frozen waves, found no imaginary mode at its own wavevectors."]}, "run_times": {"this_property": ["Drawing of randomly displaced supercells: 3 s on 4 vCPUs (AMD EPYC).", "r²SCAN single point, 50 runs: from 9 s (96 atoms, 4 k-points) to 51 s (160 atoms, 6 k-points) on 16 vCPUs, summing to 19 min.", "r²SCAN DFPT permittivity and Born charges with their ground state (32 atoms, 24 k-points, further k-points of its own for the field's response): 21 s on 16 vCPUs (AMD EPYC).", "phono3py and FourPhonon, phonon Boltzmann transport with three-phonon scattering and randomly sampled four-phonon processes, after a fit of force constants to given forces (32 atoms, 175 three-phonon q-points): 6.7 min on 16 vCPUs (Intel Xeon).", "Together these used 7.0 vCPU-hours."]}}